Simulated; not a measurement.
{"property": "energy of slip along a plane", "host": "CuAu", "host_structure": "L1₀", "slip": "slip by 1/2[1 -1 0] on (1 1 1)", "series": ["The slip by 1/2[1 -1 0] on (1 1 1) in L1₀ crystals", "Slip in L1₀ CuAu"], "definition": "It's the generalised stacking-fault energy: the excess over the perfect crystal, for each unit of area, as the crystal above a plane slips on that below. Its highest value is the unstable fault energy, and isn't a dislocation's Peierls barrier. On the straight path the atoms and the cell relax only along the normal. Its second half mirrors its first. On the free path they also relax sideways, at right angles to the vector. No atom relaxes along the vector, and the plane keeps its smallest cell, so a lower route may exist.", "method": "r²SCAN, with plane waves and PAW, in a leaning periodic cell of 20 atoms with no vacuum, and one slip plane in its 22 Å. The learned potential PET-MAD mapped 121 shifts, up to 1.0 Å to either side of the straight path. Its lowest route gave the free path's starts. The plane waves faded out smoothly about a cutoff of 450 eV, with Gaussian smearing of 0.2 eV, and energies are taken to zero width. It was relaxed on 12×7×1 k-points, and its energy is on 20×12×2 (generalised). The DFT code's search for lower electronic states ran on each final structure, and included magnetic ones. PBEsol, RPBE and LDA repeated the highest points as single points on r²SCAN's structures, at 360, 360 and 360 eV. The structures were scaled by 0.993 for PBEsol, 1.021 for RPBE and 0.982 for LDA, which brings the pure host to that functional's own volume. There is no spin–orbit coupling, and no vibration or temperature. Neighbours are listed out to 3.28 Å, or to 1.22 times the nearest one's distance if that is more.", "known_errors": "The energy of slip hasn't been checked against measurements. Cells half as long again moved six curves' tops by 0.3% on average. A search on a wider grid, with about four times the points, found no lower unbroken path for any of 20 curves drawn at random.", "geometry_r2SCAN": {"vector_in_the_printed_cells_ang": [-2.864, 0.0, 0.0], "its_length_ang": 2.864, "gap_between_the_atomic_planes_ang": 2.227}, "straight_path": {"highest_energy_mJ_per_m2": {"r2SCAN": 476, "PBEsol": 556, "RPBE": 415, "LDA": 573}, "agreement": "The methods agree on the sign. They span 158, or 31% of their mean size.", "its_share_of_the_vector": 0.5, "steepest_slope_r2SCAN_GPa": 5.72, "curve_r2SCAN": {"share_of_the_vector": [0.1, 0.2, 0.3, 0.4, 0.5], "energy_mJ_per_m2": [82.9, 242, 375, 455, 476], "restoring_stress_GPa": [5.05, 5.42, 3.76, 1.84, 0.0], "expansion_along_the_normal_ang": [0.05, 0.14, 0.23, 0.28, 0.3], "shortest_distance_across_the_plane_ang": ["Cu–Au 2.59", "Cu–Au 2.56", "Au–Cu 2.56", "Au–Cu 2.56", "Cu–Au 2.56"]}, "at_the_highest_point_r2SCAN": {"on_the_coarser_mesh_mJ_per_m2": 492, "nearest_inequivalent_atoms": [{"element": "Cu", "height_ang": -1.37, "neighbours_ang": "1 Au at 2.561, 2 Au at 2.662, 4 Au at 2.693, 1 Cu at 2.797, 2 Cu at 2.864", "bader_charge_e": 0.34}, {"element": "Au", "height_ang": -1.26, "neighbours_ang": "1 Cu at 2.561, 4 Cu at 2.693, 2 Cu at 2.712, 2 Au at 2.864, 1 Au at 2.926", "bader_charge_e": -0.34}, {"element": "Au", "height_ang": 1.15, "neighbours_ang": "1 Cu at 2.561, 4 Cu at 2.693, 2 Cu at 2.712, 2 Au at 2.864, 1 Au at 2.926", "bader_charge_e": -0.34}, {"element": "Cu", "height_ang": 1.26, "neighbours_ang": "1 Au at 2.561, 2 Au at 2.662, 4 Au at 2.693, 1 Cu at 2.797, 2 Cu at 2.864", "bader_charge_e": 0.34}, {"element": "Cu", "height_ang": 3.4, "neighbours_ang": "4 Au at 2.691, 4 Au at 2.713, 1 Cu at 2.797, 2 Cu at 2.864, 1 Cu at 2.898", "bader_charge_e": 0.36}, {"element": "Au", "height_ang": 3.45, "neighbours_ang": "2 Cu at 2.662, 2 Cu at 2.682, 4 Cu at 2.691, 1 Au at 2.847, 2 Au at 2.864, 1 Au at 2.926", "bader_charge_e": -0.36}], "cell_ang": [[2.864, 0.0, 0.0], [0.0, 4.555, 0.0], [-1.432, 0.206, 22.576]], "atoms_ang": ["Cu 0.000 2.753 1.056", "Au 1.432 0.476 1.058", "Cu 0.000 0.952 3.290", "Au 1.432 3.229 3.283", "Cu 0.000 3.706 5.507", "Au 1.432 1.428 5.520", "Cu 0.000 1.904 7.776", "Au 1.432 4.182 7.724", "Cu 0.000 0.103 9.917", "Au 1.432 2.380 10.030", "Cu 1.432 2.856 12.547", "Au 0.000 0.579 12.433", "Cu 1.432 1.055 14.687", "Au 0.000 3.332 14.740", "Cu 1.432 3.808 16.957", "Au 0.000 1.531 16.944", "Cu 1.432 2.007 19.173", "Au 0.000 4.284 19.180", "Cu 1.432 0.206 21.407", "Au 0.000 2.483 21.405"]}}, "free_path": "It leapt 2.3 Å sideways between two points, past a ridge that wasn't calculated, so it gives no barrier.", "perfect_crystal_r2SCAN": {"space_group": "P4/mmm (123)", "unstrained_cell_to_which_the_indices_refer": {"a_ang": 4.051, "b_ang": 4.051, "c_ang": 3.541, "alpha": 90.0, "beta": 90.0, "gamma": 90.0}, "bulk_modulus_at_fixed_shape_and_sites_GPa": 157, "atoms": [{"element": "Cu", "neighbours_ang": "8 Au at 2.690, 4 Cu at 2.864", "bader_charge_e": 0.35}, {"element": "Au", "neighbours_ang": "8 Cu at 2.690, 4 Au at 2.864", "bader_charge_e": -0.35}]}, "run_times": ["r²SCAN relaxation of the perfect crystal, in the DFT code (2 atoms): 34 s on 8 vCPUs (AMD EPYC).", "a search of paths of slip on the learned potential PET-MAD (12 atoms): 20 s on 16 vCPUs (Intel Xeon).", "r²SCAN single points of the perfect crystal, in the DFT code (20 atoms): 114 s on 8 vCPUs (AMD EPYC).", "r²SCAN relaxations and single points along a slip, in the DFT code, 4 runs (20 atoms): 804 to 6,806 s each on 16 vCPUs (AMD EPYC 9755, Intel Xeon, Intel Xeon 6975P-C, Intel Xeon Platinum 8488C).", "PBEsol search for the perfect crystal's volume, in the DFT code (2 atoms): 20 s on 8 vCPUs (Intel Xeon).", "PBEsol single points on r²SCAN's structures, in the DFT code (20 atoms): 270 s on 16 vCPUs (Intel Xeon 6975P-C).", "RPBE search for the perfect crystal's volume, in the DFT code (2 atoms): 28 s on 8 vCPUs (Intel Xeon).", "RPBE single points on r²SCAN's structures, in the DFT code (20 atoms): 726 s on 16 vCPUs (Intel Xeon).", "LDA search for the perfect crystal's volume, in the DFT code (2 atoms): 18 s on 8 vCPUs (Intel Xeon).", "LDA single points on r²SCAN's structures, in the DFT code (20 atoms): 264 s on 16 vCPUs (Intel Xeon)."]}